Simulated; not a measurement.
{"property": "nucleation of a metal on a surface: a small cluster, flat against heaped", "metal": "Pt", "atoms": 6, "substrate": "bare β-Si₃N₄(0001)", "series": ["Pt clusters on bare β-Si₃N₄(0001), by the number of atoms", "Clusters of 6 atoms on bare β-Si₃N₄(0001), by the metal", "Clusters of 6 Pt atoms, by the substrate"], "slab": "The slab was cut from the bulk crystal, with five atomic planes. Its lowest layers are held at the bulk's places, and their cut bonds are capped with H. Its top was annealed with the learned potential PET-MAD-S 1.6, and r²SCAN+rVV10 then chose among several forms. Its cell has 123 atoms. This is the cleaved face, whose threefold Si and twofold N atoms have states in the gap. The crystal's own narrow channels run straight through the slab, to its held back. So a structure in which the slab's atoms have moved far can count some of that gain as binding.", "method": "Plane-wave PAW DFT, with a dipole correction, a 2×2 k-mesh and 0.03 eV of Gaussian smearing, from which the energies are extrapolated to none. r²SCAN+rVV10 (cutoff 570 eV) chose the structures. PBEsol (510 eV) and rev-vdW-DF2 (510 eV) relaxed those again wherever they give a value, with no wider search. All are on r²SCAN+rVV10's lattice. HSE06+D3(BJ) (510 eV) gives single points on r²SCAN+rVV10's structures. In the DFT code each final energy had a search for lower electronic states with collinear spins, which doesn't try every magnetic order. There is no spin–orbit, zero-point or thermal term, and no vibrations were calculated. The free atom is in each method's lowest state, which needn't be the real atom's.", "search": "The learned potentials PET-MAD-S v1.6.0 and PET-OMat-S v1.0.0 (with D3) and a third one relaxed 510 random, grown and altered starts, and any that split or came within 4.3 Å of its periodic image was dropped. r²SCAN+rVV10 at 450 eV on a 1×1 k-mesh shifted off Γ began to relax 18 of their low structures, and went on with 7, of which 3 had the full settings. A potential also chose some of the relaxations' steps, but every structure here ends on DFT's own forces (at most 0.06 eV/Å, or 0.08 in the other relaxed methods).", "definitions": "A cluster is heaped if an atom sits on top of others, or stands over 1.2 Å above one and clearly further from the slab, so an upright one counts. Any other is called flat, and can be tilted, puckered or even three-dimensional. Either may be a saddle. One under which a bond of the slab has parted counts apart, as reacted. Reactions, alloying and defects weren't searched for. But for their difference, the energies are of the lower of flat and heaped, and a positive binding is a gain.", "known_errors": "This method missed our own marks against measurements. In r²SCAN+rVV10, dimers' binding on metals had a median error of 47% (0.09 eV; always guessing the measured median gives 34%), too strong in 6 of 14, with the right sign in 10 of 11 changes over 0.1 eV. Lone atoms' binding, nearly all on metals, had a median error of 26% (0.53 eV; always guessing the measured median gives 15%), too strong in 21 of 26, with the right sign in 48 of 62 changes over 0.1 eV. Whether the flat cluster of six is the lower gave the observed wetting in 50 of 59 pairs, and wrongly said 'wets' in 9 and 'does not wet' in 0, while guessing that metals alone are wetted gets 50. No nitride, silica or passivated face was among these. A search of twice the effort from another seed, on 25 random pairs of this sort, ended over 0.1 eV lower for 8 of 129 structures and as much higher for 1 (by at most 1.2 eV, or 11% of that one's binding against free atoms). It found 6 forms that the first hadn't, and missed 3. With a denser mesh (and a metal one layer thicker) or a wider sheet, the binding per atom of 12 clusters of four against free atoms moved by at most 0.09 eV (2%). Heaped less flat moved by at most 0.11 eV (10% of its mean size), but for one case whose new search missed the lowest heap, by 2.0 eV.", "doubts": ["Some of these results are doubtful; see the notes after them."], "note": "Its flat form's atoms differ in height by 1.2 Å, so that form isn't a level layer.", "energies_eV": {"heaped less flat, for the whole cluster (positive if flat is lower)": {"r²SCAN+rVV10": 1.14, "PBEsol": 1.08, "rev-vdW-DF2": 1.15, "HSE06+D3(BJ)": 1.43}, "binding per atom, against lone adatoms": {"r²SCAN+rVV10": 0.05, "PBEsol": -0.12, "rev-vdW-DF2": 0.0, "HSE06+D3(BJ)": 0.03}, "binding of the last atom, against a lone adatom": {"r²SCAN+rVV10": 0.17, "PBEsol": -0.12, "rev-vdW-DF2": 0.02}, "energy per atom over the bulk metal": {"r²SCAN+rVV10": 0.47, "PBEsol": 0.45, "rev-vdW-DF2": 0.37}, "binding per atom, against free atoms": {"r²SCAN+rVV10": 5.64, "PBEsol": 5.97, "rev-vdW-DF2": 5.53, "HSE06+D3(BJ)": 5.31}, "binding against two clusters, of 4 and 2 atoms": {"r²SCAN+rVV10": -0.55, "PBEsol": -0.6, "rev-vdW-DF2": -0.57, "HSE06+D3(BJ)": -0.68}, "binding against two clusters, of 3 and 3 atoms": {"r²SCAN+rVV10": -1.41, "PBEsol": -1.04, "rev-vdW-DF2": -1.21}}, "agreement_on_the_sign": {"heaped less flat, for the whole cluster (positive if flat is lower)": "all 4 methods agree", "binding per atom, against lone adatoms": "the methods disagree"}, "structures_in_r²SCAN+rVV10": {"surface_cell_ang": [[13.16, 0.0], [-6.58, 11.4]], "flat": {"shape": "three-dimensional", "raised_atoms": 0, "distances_between_neighbours_ang": [2.52, 2.53, 2.67, 2.85, 3.09, 3.38], "each_atom's_nearest_in_the_slab_ang": ["N 2.05, Si 2.28", "N 1.93", "N 2.04, Si 2.26", "N 2.15, N 2.33, Si 2.43", "N 2.09, Si 2.29", "N 2.08, Si 2.30"], "heights_over_the_clean_slab's_highest_atom_but_H_ang": [1.05, 1.52, 1.19, 0.32, 0.96, 0.85], "largest_move_of_a_slab_atom_but_H_ang": 0.41, "bader_charge_e": -1.54, "atoms'_Hirshfeld_moments_muB": [0.0, 0.0, 0.0, 0.0, 0.0, 0.0], "moment_of_the_cell_muB": 0.0, "highest_filled_and_lowest_empty_level_on_the_mesh_from_the_vacuum_eV": [-5.12, -4.47], "binding_within_the_cluster_lifted_off_and_frozen_eV": 12.69, "binding_of_that_frozen_cluster_to_the_slab_eV": 21.17, "distance_to_its_periodic_image_ang": 6.2, "atoms_from_its_middle_ang": ["Pt -0.44 2.26 0.07", "Pt 0.09 -0.32 0.53", "Pt 2.30 -2.45 0.21", "Pt 0.30 4.91 -0.66", "Pt -2.33 -0.77 -0.02", "Pt 0.09 -3.63 -0.13"], "nearest_slab_atoms_ang": ["N 0.29 -0.54 -1.37", "N 2.78 -3.87 -1.18", "N -1.66 3.23 -1.25", "N -1.61 -4.27 -1.14", "N -3.99 -0.27 -1.18", "N 0.05 6.97 -1.24", "Si 1.97 -0.77 -1.28", "Si 1.43 2.30 -1.24", "Si -2.33 -2.74 -1.20", "Si 1.54 -5.08 -1.17", "N 2.24 3.77 -1.22", "Si 1.70 6.78 -1.32", "Si -2.14 4.89 -1.20", "Si -1.15 2.41 -2.70", "N -1.87 -1.95 -2.71", "N 0.55 2.18 -2.76", "Si -4.88 -1.64 -1.44", "Si -0.85 -0.55 -2.67", "N -4.10 -3.07 -0.98", "N 0.60 -5.32 -2.65", "Si 3.11 -3.10 -2.70", "N 2.41 -1.52 -2.76", "N -1.86 0.84 -2.65", "N -1.91 5.71 -2.72", "Si -1.16 -5.14 -2.57", "N 2.54 0.90 -1.01", "Si -0.83 7.06 -2.69", "N 2.41 6.10 -2.72", "Si -3.57 0.68 -2.61", "Si 2.99 4.46 -2.60"]}, "heaped": {"shape": "three-dimensional", "raised_atoms": 1, "distances_between_neighbours_ang": [2.48, 2.56, 2.59, 2.59, 2.61, 2.7, 2.74, 2.8, 2.88], "each_atom's_nearest_in_the_slab_ang": ["N 2.06", "N 2.02", "N 2.12, Si 2.27", "N 2.13, N 2.32, Si 2.38", "N 2.04", "Si 4.20"], "heights_over_the_clean_slab's_highest_atom_but_H_ang": [1.58, 1.16, 1.02, 0.74, 1.24, 3.35], "largest_move_of_a_slab_atom_but_H_ang": 0.43, "bader_charge_e": -1.14, "atoms'_Hirshfeld_moments_muB": [0.3, 0.4, 0.0, 0.4, 0.3, 0.2], "moment_of_the_cell_muB": 2.0, "highest_filled_and_lowest_empty_level_on_the_mesh_from_the_vacuum_eV": [-5.36, -4.69], "binding_within_the_cluster_lifted_off_and_frozen_eV": 17.16, "binding_of_that_frozen_cluster_to_the_slab_eV": 15.55, "distance_to_its_periodic_image_ang": 8.3, "atoms_from_its_middle_ang": ["Pt 0.41 -0.26 0.07", "Pt -1.96 1.17 -0.36", "Pt 2.01 1.66 -0.49", "Pt 2.88 -1.07 -0.77", "Pt -2.01 -1.41 -0.28", "Pt -1.32 -0.09 1.84"], "nearest_slab_atoms_ang": ["N -1.44 2.59 -1.70", "N -3.36 -1.15 -1.80", "N 1.05 -0.79 -1.82", "N 3.31 2.81 -1.71", "Si 0.29 2.49 -1.72", "N 5.00 -1.06 -1.71", "Si -3.76 0.51 -1.71", "Si 2.63 -3.21 -1.78", "Si -0.22 -2.03 -1.71", "Si 4.12 -1.04 -3.21", "N 3.05 -2.38 -3.29", "N 3.15 0.41 -3.24", "N 0.87 4.21 -1.57", "Si 2.52 4.23 -1.97", "N 0.69 1.76 -3.25", "Si -2.81 -1.90 -3.22", "Si 1.44 0.20 -3.23", "N -1.07 -2.01 -3.23", "N 0.86 -3.42 -1.52", "N -3.48 1.38 -3.20", "Si 3.83 1.98 -3.16", "Si -2.44 2.79 -3.13"]}}, "states_in_HSE06+D3(BJ)": {"flat": {"moment_of_the_cell_muB": 0.0, "highest_filled_and_lowest_empty_level_on_the_mesh_from_the_vacuum_eV": [-5.55, -4.14]}, "heaped": {"moment_of_the_cell_muB": 2.0, "highest_filled_and_lowest_empty_level_on_the_mesh_from_the_vacuum_eV": [-5.76, -4.35]}, "clean slab": {"band_edges_from_the_vacuum_on_a_3x3_mesh_through_Gamma_eV": [-6.75, -3.02]}, "D3's_part_of_heaped_less_flat_which_can_jump_with_coordination_eV": 0.34}, "lone_adatom": {"binding_against_the_free_atom_eV": {"r²SCAN+rVV10": 5.59, "PBEsol": 6.09, "rev-vdW-DF2": 5.53, "HSE06+D3(BJ)": 5.28}, "in_r²SCAN+rVV10": {"each_atom's_nearest_in_the_slab_ang": ["N 2.14, N 2.30, Si 2.40, Si 2.41, N 2.41"], "heights_over_the_clean_slab's_highest_atom_but_H_ang": [0.17], "largest_move_of_a_slab_atom_but_H_ang": 0.35, "bader_charge_e": -0.15, "atoms'_Hirshfeld_moments_muB": [0.0], "moment_of_the_cell_muB": 0.0, "highest_filled_and_lowest_empty_level_on_the_mesh_from_the_vacuum_eV": [-6.03, -4.01]}}, "free_atom's_unpaired_electrons": {"r²SCAN+rVV10": 2.0, "PBEsol": 2.0, "rev-vdW-DF2": 2.0, "HSE06+D3(BJ)": 2.0}, "bulk_metal_cohesive_energy_eV": {"r²SCAN+rVV10": 6.11, "PBEsol": 6.41, "rev-vdW-DF2": 5.9}, "clean_slab_in_r²SCAN+rVV10": {"band_edges_from_the_vacuum_on_a_3x3_mesh_through_Gamma_eV": [-6.19, -3.34]}, "other_runs": "Those of the lone adatom, the clean slab and the other references are in this pair's record of two atoms, and each smaller cluster's in its own.", "notes_on_the_results": {"doubts": ["The program questioned the state or energy of the heaped cluster in PBEsol (unconfirmed_state), the free atom in PBEsol (fractionally_occupied_shell) and the free atom in rev-vdW-DF2 (fractionally_occupied_shell)."]}, "run_times": ["relaxations with a learned potential, and not DFT, 5 runs (129 atoms): 1 to 37 s each on one shared H100.", "search for a cluster's structures on the learned potential PET-MAD-S v1.6.0 (129 atoms): 1,221 s on 8 vCPUs (AMD EPYC).", "search for a cluster's structures on the learned potential PET-OMat-S v1.0.0 (129 atoms): 541 s on 8 vCPUs (AMD EPYC).", "r²SCAN+rVV10 points of a first look at a cluster, in the DFT code, 9 runs (129 atoms): 79 to 325 s each on 8 vCPUs (AMD EPYC, Intel Xeon).", "r²SCAN+rVV10 points of a first look at a cluster (first steps chosen on PET-MAD-S v1.6.0, corrected to them), in the DFT code, 3 runs (129 atoms): 102 to 193 s each on 8 vCPUs (AMD EPYC, Intel Xeon).", "r²SCAN+rVV10 points of a first look at a cluster (first steps chosen on PET-OMat-S v1.0.0, corrected to them), in the DFT code, 6 runs (129 atoms): 146 to 259 s each on 8 vCPUs (AMD EPYC, Intel Xeon).", "r²SCAN+rVV10 points that relax a cluster, in the DFT code, 5 runs (129 atoms): 51 to 227 s each on 8 vCPUs (AMD EPYC, Intel Xeon).", "r²SCAN+rVV10 points that relax a cluster (first steps chosen on PET-MAD-S v1.6.0, corrected to them), in the DFT code, 2 runs (129 atoms): 142 to 294 s each on 8 vCPUs (AMD EPYC, Intel Xeon).", "r²SCAN+rVV10 points that relax a cluster, with the search for lower states, in the DFT code, 3 runs (129 atoms): 361 to 709 s each on 16 vCPUs (AMD EPYC, AMD EPYC 9R45, Intel Xeon).", "PBEsol points that relax a cluster, with the search for lower states, in the DFT code, 2 runs (129 atoms): 184 to 1,305 s each on 16 vCPUs (AMD EPYC 9R45, Intel Xeon).", "rev-vdW-DF2 points that relax a cluster, with the search for lower states, in the DFT code, 2 runs (129 atoms): 192 to 785 s each on 16 vCPUs (AMD EPYC, AMD EPYC 9755).", "HSE06+D3(BJ) single point of a cluster on its slab, with the search for lower states, in the DFT code, 2 runs (129 atoms): 1,755 to 2,545 s each on 32 vCPUs (AMD EPYC 9755).", "r²SCAN+rVV10 single points of a cluster lifted off its slab, with the search for lower states, in the DFT code, 2 runs (6 atoms): 712 to 1,085 s each on 8 vCPUs (AMD EPYC 9755)."]}